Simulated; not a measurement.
{"formula": "EuYF5", "space_group": "C2/c", "property": "magnetic ground state among collinear orders", "method": {"name": "r²SCAN", "program": "dft", "known_error": "On compounds whose moments are Eu's in our tests, it told rightly whether a magnet has a net moment or is an antiferromagnet in 40 of 65, gave a net moment to 25 of the 51 antiferromagnets, and gave moments to all 6 that have no magnetic order. Its competing phases and elements may have used any of our builds. Put on one zero, their energies agreed within 0.13 meV per atom in nine of ten, but about one magnetic run in fifty ended in another state."}, "notes": ["The moments are spins alone, and a site's is that within a sphere whose radius is about 0.4 of its atom's shortest bond.", "r²SCAN can make the volume of a compound of divalent Eu 5% too small.", "r²SCAN puts europium's filled 4f states too high, so the real gap may be much wider than r²SCAN's."], "caution": "Some of these results are doubtful; see the notes after them.", "structure": {"cell": {"a": 4.298, "b": 15.658, "c": 5.67, "beta": 93.07}, "sites": [["Eu", "4e", 0, 0.1759, 0.25], ["Y", "4e", 0, 0.4236, 0.25], ["F", "4e", 0, 0.8757, 0.25], ["F", "8f", 0.0094, 0.3102, 0.0008], ["F", "8f", 0.2346, 0.4617, 0.6027]], "relaxed_in": "r²SCAN", "starting_structure": "a guess, made by putting other elements into another crystal's structure, and relaxing or resizing it with learned potentials"}, "values": {"magnetic_order": "ferromagnetic", "kind_of_order_is_decided_in_this_method": false, "net_moment_μB_per_formula_unit": 7.0, "magnetisation_T": 0.86, "site_moments_μB": {"Eu": 6.8}, "list_of_orders": [{"order": "parallel spins", "energy_meV_per_magnetic_atom": 0}, {"order": "spins opposed in none of the Eu–Eu pairs at 4.17 Å, none at 5.67 Å and all at 6.19 Å", "energy_meV_per_magnetic_atom": 0.1}, {"order": "spins opposed in half of the Eu–Eu pairs at 4.17 Å, none at 5.67 Å and none at 6.19 Å", "energy_meV_per_magnetic_atom": 0.4}, {"order": "spins opposed in all of the Eu–Eu pairs at 4.17 Å, none at 5.67 Å and none at 6.19 Å", "energy_meV_per_magnetic_atom": 0.4}, {"order": "spins opposed in half of the Eu–Eu pairs at 4.17 Å, all at 5.67 Å and half at 6.19 Å", "energy_meV_per_magnetic_atom": 0.4}]}, "ground_state": {"method": "r²SCAN", "program": "dft", "energy_above_hull_meV_per_atom": 0}, "notes_on_the_results": {"notes": ["By their coarse meshes of k-points, the list's energies can be several meV off.", "The lowest orders that were compared lie within 1 meV per magnetic atom of each other, so in this method the crystal would order only below about 10 K, if at all, unless other pairs of spins couple more strongly.", "The magnetic order is undecided, since the lowest states are too close to rank with confidence. One of them has opposed spins and no net moment, and the values are for another. The pairs that F bridges at over 140° are Eu–F–Eu at 5.67 Å (148°).", "This is the lowest state found from nine collinear starts. The list's distances and energies, per Eu, are from rougher runs with fewer k-points, on the structure relaxed from parallel spins. With the full k-points, and relaxed only where that promised a gain, the best other state lies 0.1 meV per Eu higher. The gap depends on the order: in r²SCAN and on the same k-points, another state, with opposed spins and no net moment, has a gap that is 0.09 eV wider. The list leaves out further states, from +0.4 up."]}}